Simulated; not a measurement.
{"step": "cyclo[CCHCHCHCH]* → cyclo[CCCHCHCH]* + H*", "face": "Al₃Sc(111)", "method": "r²SCAN+rVV10 single points in two plane-wave PAW programs, our DFT code and VASP 6.6.1 (at 600 eV, mostly on its GW or hard potentials, with real-space projectors and from a rough start in RPBE), on a saddle and the minima on its two sides, as rev-vdW-DF2 made them from a learned potential's path. They share the slab of 64 atoms, the k-mesh and the smearing. Both values are without spin, so that they can be compared. rev-vdW-DF2 found no moment at the saddle, though r²SCAN may have a lower, magnetic state. The minima needn't be the lowest states of the reactants and products, and a star marks what is adsorbed. This tests the programs, and says nothing of the functional's own error.", "bonded": {"before": "C to 1 Al and 1 Sc; C to 1 Sc (×4)", "top": "C to 1 Al and 1 Sc (×2); C to 1 Sc (×3); H to 1 Al", "after": "C to 1 Al and 1 Sc (×2); C to 1 Sc (×3); H to 2 Al and 1 Sc"}, "top_above_the_minimum_before_it_eV": {"our DFT code": 1.317, "VASP": 1.303, "difference": "0.014 eV, 1.1% of their mean size"}, "top_above_the_minimum_after_it_eV": {"our DFT code": 1.329, "VASP": 1.322, "difference": "0.007 eV, 0.5% of their mean size"}, "run_times": ["r²SCAN+rVV10 single point on a slab in our DFT code, with a search for lower electronic states, 3 runs (73 atoms): 98 to 163 s each on 16 vCPUs (AMD EPYC)."]}